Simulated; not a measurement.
{"series": "Adsorption of OHx on aminated monoclinic HfO₂(001), with 3.8 bridging NH₂ and 3.8 bridging OH per nm²", "what_changes": "the number of H", "about": "These values are gathered from the members' own records, and the series may have further members that aren't given here. A pair of members is compared in the methods that have both. The methods disagree on it if two put it in opposite orders, each by more than any stated margin, and it's otherwise too close to tell if one is within that margin. Signs are counted likewise. A percentage is null where the mean size is within the margin. Agreement between methods doesn't show that they're right.", "quantities": [{"quantity": "adsorption energy, in eV", "methods_and_checks": ["Plane-wave PAW DFT, with one adsorbate in a periodic slab's cell. A learned potential proposed the poses, r²SCAN+rVV10 relaxed the best, and the other functionals took its lowest structure, which they relaxed again on metals and left as it was elsewhere, so another form may be lower in them. Each value is for the lowest structure found in which the adsorbate stays whole, counted from the clean slab and the free adsorbate, and is negative for binding. A member that reacted in every start, or in effect in its lowest structure, is missing. Reactions weren't searched for and no barrier was calculated, so a member with no remark on a lower product may be only metastable too. Members can also differ in their cell, as each one's coverage shows, and unlike surfaces in their slab's thickness and in how fully they're ended."], "members": [{"member": "O", "note": "0.9 per nm²; O bonded to the surface's Hf at 2.07 Å, with 1 Hf–N bond of the slab opened; counted from a metastable form of the clean slab; the search also met a lower product of a reaction, at -3.43 eV in r²SCAN+rVV10; its class is unchecked against measurements", "r²SCAN+rVV10": -3.09, "rev-vdW-DF2": -3.41, "RPBE-D3": -3.06, "HSE06-D3": -2.96, "ωB97M-V": -3.01}, {"member": "OH", "note": "0.9 per nm²; O bonded to the surface's Hf at 2.11 Å; counted from a metastable form of the clean slab; its class is unchecked against measurements", "r²SCAN+rVV10": -1.6, "rev-vdW-DF2": -1.71, "RPBE-D3": -1.48, "HSE06-D3": -1.27, "ωB97M-V": -1.23}, {"member": "H2O", "note": "0.9 per nm²; O bonded to the surface's Hf at 2.41 Å, hydrogen-bonded; counted from a metastable form of the clean slab; the search also met a lower product of a reaction, at -1.62 eV in r²SCAN+rVV10; its class is unchecked against measurements", "r²SCAN+rVV10": -0.89, "rev-vdW-DF2": -0.73, "RPBE-D3": -0.6, "HSE06-D3": -0.78, "ωB97M-V": -0.87}], "agreement": {"margin": 0.05, "all methods": {"on_each_member's_sign": {"agree": 3, "disagree": 0}, "on_each_pair's_order": {"agree": 3, "disagree": 0}}, "rev-vdW-DF2 against r²SCAN+rVV10": {"on_each_member's_sign": {"agree": 3, "disagree": 0}, "on_each_pair's_order": {"agree": 3, "disagree": 0}, "mean_difference": -0.09, "mean_absolute_difference_as_percent_of_the_mean_size": 10.6, "mean_absolute_difference_in_changes_between_members_as_percent_of_their_mean_size": 21.8}, "RPBE-D3 against r²SCAN+rVV10": {"on_each_member's_sign": {"agree": 3, "disagree": 0}, "on_each_pair's_order": {"agree": 3, "disagree": 0}, "mean_difference": 0.147, "mean_absolute_difference_as_percent_of_the_mean_size": 7.9, "mean_absolute_difference_in_changes_between_members_as_percent_of_their_mean_size": 11.8}, "HSE06-D3 against r²SCAN+rVV10": {"on_each_member's_sign": {"agree": 3, "disagree": 0}, "on_each_pair's_order": {"agree": 3, "disagree": 0}, "mean_difference": 0.19, "mean_absolute_difference_as_percent_of_the_mean_size": 10.2, "mean_absolute_difference_in_changes_between_members_as_percent_of_their_mean_size": 10.0}, "ωB97M-V against r²SCAN+rVV10": {"on_each_member's_sign": {"agree": 3, "disagree": 0}, "on_each_pair's_order": {"agree": 3, "disagree": 0}, "mean_difference": 0.157, "mean_absolute_difference_as_percent_of_the_mean_size": 8.4, "mean_absolute_difference_in_changes_between_members_as_percent_of_their_mean_size": 15.9}}}]}